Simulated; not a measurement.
{"series": "Adsorption of the compounds MCl5 on a free sheet of graphene", "what_changes": "the central atom M", "about": "These values are gathered from the members' own records, and the series may have further members that aren't given here. A pair of members is compared in the methods that have both. The methods disagree on it if two put it in opposite orders, each by more than any stated margin, and it's otherwise too close to tell if one is within that margin. Signs are counted likewise. A percentage is null where the mean size is within the margin. Agreement between methods doesn't show that they're right.", "quantities": [{"quantity": "adsorption energy, in eV", "methods_and_checks": ["Plane-wave PAW DFT, with one adsorbate in a periodic slab's cell. A learned potential proposed the poses, r²SCAN+rVV10 relaxed the best, and the other functionals took its lowest structure, which they relaxed again on metals and left as it was elsewhere, so another form may be lower in them. Each value is for the lowest structure found in which the adsorbate stays whole, counted from the clean slab and the free adsorbate, and is negative for binding. A member that reacted in every start, or in effect in its lowest structure, is missing. Reactions weren't searched for and no barrier was calculated, so a member with no remark on a lower product may be only metastable too. Members can also differ in their cell, as each one's coverage shows, and unlike surfaces in their slab's thickness and in how fully they're ended."], "members": [{"member": "MoCl5", "note": "0.8 per nm²; no bond to the surface; its class is unchecked against measurements", "r²SCAN+rVV10": -0.72, "rev-vdW-DF2": -0.65, "RPBE-D3": -0.71}, {"member": "TaCl5", "note": "0.8 per nm²; no bond to the surface; its class is unchecked against measurements", "r²SCAN+rVV10": -0.48, "rev-vdW-DF2": -0.45, "RPBE-D3": -0.46}, {"member": "WCl5", "note": "0.8 per nm²; no bond to the surface; its class is unchecked against measurements", "r²SCAN+rVV10": -0.52, "rev-vdW-DF2": -0.5, "RPBE-D3": -0.53}], "agreement": {"margin": 0.05, "all methods": {"on_each_member's_sign": {"agree": 3, "disagree": 0}, "on_each_pair's_order": {"agree": 2, "disagree": 0, "too_close_to_tell": 1}}, "rev-vdW-DF2 against r²SCAN+rVV10": {"on_each_member's_sign": {"agree": 3, "disagree": 0}, "on_each_pair's_order": {"agree": 2, "disagree": 0, "too_close_to_tell": 1}, "mean_difference": 0.04, "mean_absolute_difference_as_percent_of_the_mean_size": 7.0, "mean_absolute_difference_in_changes_between_members_as_percent_of_their_mean_size": 20.8}, "RPBE-D3 against r²SCAN+rVV10": {"on_each_member's_sign": {"agree": 3, "disagree": 0}, "on_each_pair's_order": {"agree": 2, "disagree": 0, "too_close_to_tell": 1}, "mean_difference": 0.00667, "mean_absolute_difference_as_percent_of_the_mean_size": 2.3, "mean_absolute_difference_in_changes_between_members_as_percent_of_their_mean_size": 12.5}}}]}